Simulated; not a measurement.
{"series": "Ordered monolayers: R–COOH → RCOO* + ½ H₂; bare Cu(100); 3.94 molecules per nm²", "what_changes": "the tail", "about": "These values are gathered from the members' own records, and the series may have further members that aren't given here. A pair of members is compared in the methods that have both. The methods disagree on it if two put it in opposite orders, each by more than any stated margin, and it's otherwise too close to tell if one is within that margin. Signs are counted likewise. A percentage is null where the mean size is within the margin. Agreement between methods doesn't show that they're right.", "quantities": [{"quantity": "the energy of the equation, per molecule, in eV", "methods_and_checks": ["Plane-wave PAW DFT in VASP 6.6.1, at 0 K with no vibrations. rev-vdW-DF2 relaxed the structures, and r²SCAN+rVV10, optB88-vdW and BEEF-vdW are single points on those. These calculations missed our marks against measured monolayers, as their changes of work function are off by 69 to 87%, mostly too negative, and their energies are unchecked. A second, harder search of 55 random layers found a packing over 0.1 eV lower for 3 of them, by up to 0.3 eV (16%). It moved their changes of work function, which depend strongly on the packing, by about 0.14 eV (12%) on average, and by up to 1.6 eV."], "members": [{"member": "R = ethyl", "rev-vdW-DF2": -1.02, "r²SCAN+rVV10": -1.3, "optB88-vdW": -1.21, "BEEF-vdW": -0.71}, {"member": "R = butyl", "rev-vdW-DF2": -1.17, "r²SCAN+rVV10": -1.49, "optB88-vdW": -1.42, "BEEF-vdW": -0.76}, {"member": "R = pentafluorophenyl", "rev-vdW-DF2": -1.38, "r²SCAN+rVV10": -1.74, "optB88-vdW": -1.7, "BEEF-vdW": -1.16}, {"member": "R = phenyl", "rev-vdW-DF2": -1.25, "r²SCAN+rVV10": -1.56, "optB88-vdW": -1.49, "BEEF-vdW": -0.9}, {"member": "R = benzyl", "rev-vdW-DF2": -1.37, "r²SCAN+rVV10": -1.69, "optB88-vdW": -1.65, "BEEF-vdW": -0.9}, {"member": "R = octyl", "rev-vdW-DF2": -1.52, "r²SCAN+rVV10": -1.84, "optB88-vdW": -1.9, "BEEF-vdW": -1.03}, {"member": "R = 11-aminoundecyl", "rev-vdW-DF2": -1.88, "r²SCAN+rVV10": -2.21, "optB88-vdW": -2.39, "BEEF-vdW": -1.33}, {"member": "R = undec-10-enyl", "rev-vdW-DF2": -1.72, "r²SCAN+rVV10": -2.04, "optB88-vdW": -2.2, "BEEF-vdW": -1.22}, {"member": "R = undecyl", "rev-vdW-DF2": -1.78, "r²SCAN+rVV10": -2.09, "optB88-vdW": -2.26, "BEEF-vdW": -1.26}, {"member": "R = 12,12,12-trifluorododecyl", "rev-vdW-DF2": -1.91, "r²SCAN+rVV10": -2.24, "optB88-vdW": -2.45, "BEEF-vdW": -1.4}, {"member": "R = biphenyl-4-yl", "rev-vdW-DF2": -1.6, "r²SCAN+rVV10": -1.9, "optB88-vdW": -1.94, "BEEF-vdW": -1.28}, {"member": "R = dodecyl", "rev-vdW-DF2": -1.87, "r²SCAN+rVV10": -2.19, "optB88-vdW": -2.38, "BEEF-vdW": -1.33}, {"member": "R = octadecyl", "rev-vdW-DF2": -2.41, "r²SCAN+rVV10": -2.73, "optB88-vdW": -3.16, "BEEF-vdW": -1.74}], "agreement": {"margin": 0.1, "all methods": {"on_each_member's_sign": {"agree": 13, "disagree": 0}, "on_each_pair's_order": {"agree": 60, "disagree": 1, "too_close_to_tell": 17}}, "r²SCAN+rVV10 against rev-vdW-DF2": {"on_each_member's_sign": {"agree": 13, "disagree": 0}, "on_each_pair's_order": {"agree": 68, "disagree": 0, "too_close_to_tell": 10}, "mean_difference": -0.318, "mean_absolute_difference_as_percent_of_the_mean_size": 19.8, "mean_absolute_difference_in_changes_between_members_as_percent_of_their_mean_size": 4.3}, "optB88-vdW against rev-vdW-DF2": {"on_each_member's_sign": {"agree": 13, "disagree": 0}, "on_each_pair's_order": {"agree": 69, "disagree": 0, "too_close_to_tell": 9}, "mean_difference": -0.405, "mean_absolute_difference_as_percent_of_the_mean_size": 25.2, "mean_absolute_difference_in_changes_between_members_as_percent_of_their_mean_size": 41.3}, "BEEF-vdW against rev-vdW-DF2": {"on_each_member's_sign": {"agree": 13, "disagree": 0}, "on_each_pair's_order": {"agree": 60, "disagree": 1, "too_close_to_tell": 17}, "mean_difference": 0.451, "mean_absolute_difference_as_percent_of_the_mean_size": 28.1, "mean_absolute_difference_in_changes_between_members_as_percent_of_their_mean_size": 32.4}}}, {"quantity": "the change of work function, in eV", "methods_and_checks": ["Plane-wave PAW DFT in VASP 6.6.1, at 0 K with no vibrations. rev-vdW-DF2 relaxed the structures, and r²SCAN+rVV10, optB88-vdW and BEEF-vdW are single points on those. These calculations missed our marks against measured monolayers, as their changes of work function are off by 69 to 87%, mostly too negative, and their energies are unchecked. A second, harder search of 55 random layers found a packing over 0.1 eV lower for 3 of them, by up to 0.3 eV (16%). It moved their changes of work function, which depend strongly on the packing, by about 0.14 eV (12%) on average, and by up to 1.6 eV."], "members": [{"member": "R = ethyl", "rev-vdW-DF2": -1.07, "r²SCAN+rVV10": -1.12, "optB88-vdW": -1.04, "BEEF-vdW": -0.89}, {"member": "R = butyl", "rev-vdW-DF2": -0.84, "r²SCAN+rVV10": -0.88, "optB88-vdW": -0.86, "BEEF-vdW": -0.68}, {"member": "R = pentafluorophenyl", "rev-vdW-DF2": 0.57, "r²SCAN+rVV10": 0.51, "optB88-vdW": 0.64, "BEEF-vdW": 0.77}, {"member": "R = phenyl", "rev-vdW-DF2": -1.1, "r²SCAN+rVV10": -1.15, "optB88-vdW": -1.07, "BEEF-vdW": -0.94}, {"member": "R = benzyl", "rev-vdW-DF2": -0.63, "r²SCAN+rVV10": -0.67, "optB88-vdW": -0.59, "BEEF-vdW": -0.46}, {"member": "R = octyl", "rev-vdW-DF2": -0.88, "r²SCAN+rVV10": -0.92, "optB88-vdW": -0.78, "BEEF-vdW": -0.72}, {"member": "R = 11-aminoundecyl", "rev-vdW-DF2": -0.55, "r²SCAN+rVV10": -0.6, "optB88-vdW": -0.52, "BEEF-vdW": -0.38}, {"member": "R = undec-10-enyl", "rev-vdW-DF2": -0.48, "r²SCAN+rVV10": -0.51, "optB88-vdW": -0.47, "BEEF-vdW": -0.32}, {"member": "R = undecyl", "rev-vdW-DF2": -0.86, "r²SCAN+rVV10": -0.89, "optB88-vdW": -0.81, "BEEF-vdW": -0.68}, {"member": "R = 12,12,12-trifluorododecyl", "rev-vdW-DF2": 0.38, "r²SCAN+rVV10": 0.34, "optB88-vdW": 0.41, "BEEF-vdW": 0.55}, {"member": "R = biphenyl-4-yl", "rev-vdW-DF2": -1.42, "r²SCAN+rVV10": -1.48, "optB88-vdW": -1.39, "BEEF-vdW": -1.26}, {"member": "R = dodecyl", "rev-vdW-DF2": -0.9, "r²SCAN+rVV10": -0.94, "optB88-vdW": -0.85, "BEEF-vdW": -0.73}, {"member": "R = octadecyl", "rev-vdW-DF2": -0.86, "r²SCAN+rVV10": -0.9, "optB88-vdW": -0.83, "BEEF-vdW": -0.7}], "agreement": {"margin": 0.3, "all methods": {"on_each_member's_sign": {"agree": 13, "disagree": 0}, "on_each_pair's_order": {"agree": 44, "disagree": 0, "too_close_to_tell": 34}}, "r²SCAN+rVV10 against rev-vdW-DF2": {"on_each_member's_sign": {"agree": 13, "disagree": 0}, "on_each_pair's_order": {"agree": 45, "disagree": 0, "too_close_to_tell": 33}, "mean_difference": -0.0438, "mean_absolute_difference_as_percent_of_the_mean_size": 5.4, "mean_absolute_difference_in_changes_between_members_as_percent_of_their_mean_size": 1.8}, "optB88-vdW against rev-vdW-DF2": {"on_each_member's_sign": {"agree": 13, "disagree": 0}, "on_each_pair's_order": {"agree": 45, "disagree": 0, "too_close_to_tell": 33}, "mean_difference": 0.0369, "mean_absolute_difference_as_percent_of_the_mean_size": 4.9, "mean_absolute_difference_in_changes_between_members_as_percent_of_their_mean_size": 5.1}, "BEEF-vdW against rev-vdW-DF2": {"on_each_member's_sign": {"agree": 13, "disagree": 0}, "on_each_pair's_order": {"agree": 46, "disagree": 0, "too_close_to_tell": 32}, "mean_difference": 0.169, "mean_absolute_difference_as_percent_of_the_mean_size": 20.9, "mean_absolute_difference_in_changes_between_members_as_percent_of_their_mean_size": 2.1}}}]}